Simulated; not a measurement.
{"formula": "Nb3Mn3Ge2Si", "space_group": "P-62m", "property": "magnetic ground state among collinear orders", "method": {"name": "r²SCAN", "program": "dft", "known_error": "On metals of V to Ni other than oxides and halides in our tests, it told rightly whether a magnet has a net moment or is an antiferromagnet in 82 of 96, made strong magnets' net moments 14% too large on average, and gave moments to 13 of 22 that have no magnetic order. Its competing phases and elements may have used any of our builds. Put on one zero, their energies agreed within 0.13 meV per atom in nine of ten, but about one magnetic run in fifty ended in another state."}, "notes": ["The moments are spins alone, and a site's is that within a sphere whose radius is about 0.4 of its atom's shortest bond.", "Plain r²SCAN's moments in the antiferromagnetic metals that we tested were about right where the measured ones are large, but 1 to 2 μB too high where those are about 2 μB or less. Plain r²SCAN also gives moments, small or large, to many metals that have no magnetic order.", "r²SCAN's large moments on Mn made several metals' volumes over 5% too large in our tests."], "caution": "Some of these results are doubtful; see the notes after them.", "values": {"magnetic_order": "antiferromagnetic", "kind_of_order_is_decided_in_this_method": true, "net_moment_μB_per_formula_unit": 0.0, "site_moments_μB": {"Nb": [0.25, -0.25, 0.1, -0.1], "Mn": [3.18, -3.18, 3.14, -3.14], "Si": [0.09, -0.09]}, "list_of_orders": [{"order": "the ground state's order (spins opposed in none of the Mn–Mn pairs at 2.75 Å, none at 3.67 Å and 2/3 at 4.39 Å)", "energy_meV_per_magnetic_atom": -33}, {"order": "spins opposed in 2/3 of the Mn–Mn pairs at 2.75 Å, none at 3.67 Å and 1/3 at 4.39 Å", "energy_meV_per_magnetic_atom": -13.4}, {"order": "spins opposed in 2/3 of the Mn–Mn pairs at 2.75 Å, none at 3.67 Å and 2/3 at 4.39 Å", "energy_meV_per_magnetic_atom": -6.6}, {"order": "spins opposed in none of the Mn–Mn pairs at 2.75 Å, all at 3.67 Å and none at 4.39 Å", "energy_meV_per_magnetic_atom": -4.3}, {"order": "parallel spins", "energy_meV_per_magnetic_atom": 0}]}, "structure": {"cell": {"a": 6.592, "c": 3.607}, "sites": [["Nb", "3f", 0.4076, 0, 0], ["Mn", "3g", 0.7564, 0, 0.5], ["Ge", "2d", "1/3", "2/3", 0.5], ["Si", "1a", 0, 0, 0]], "relaxed_in": "r²SCAN", "starting_structure": "a guess, made by putting other elements into another crystal's structure, and relaxing or resizing it with learned potentials"}, "ground_state": {"method": "r²SCAN", "program": "dft", "energy_above_hull_meV_per_atom": 0}, "notes_on_the_results": {"notes": ["By their coarse meshes of k-points, the list's energies can be several meV off.", "Spins are parallel out to 3.61 Å, and opposed in 2/3 of the Mn–Mn pairs at 4.41 Å and in none at 4.55 Å. The spins form (100) layers 1.4 to 2.9 Å apart, three up and three down.", "This is the lowest state found from nine collinear starts. The list's distances and energies, per Mn, are from rougher runs with fewer k-points, on the structure relaxed from parallel spins. With the two compared states relaxed and with the full k-points, this state lies 45 meV per Mn below parallel spins. The list leaves out further states, from +23 up.", "By our own fit to the orders' energies, the couplings compete. So a non-collinear order, which this search leaves out, may be lower.", "In its magnetic order, a distortion shifts atoms by up to 0.02 Å, which is averaged out in the structure that is given."]}}